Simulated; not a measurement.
{"series": "Core-level shifts of the host's atoms around a guest on a site of Se next to a vacancy of Se in bulk 2H-WSe₂", "what_changes": "the guest and the charge, and with them at times the shape or the kind of site", "about": "These values are gathered from the members' own records, and the series may have further members that aren't given here. A pair of members is compared in the methods that have both. The methods disagree on it if two put it in opposite orders, each by more than any stated margin, and it's otherwise too close to tell if one is within that margin. Signs are counted likewise. A percentage is null where the mean size is within the margin. Agreement between methods doesn't show that they're right.", "quantities": [{"quantity": "the W 4f shift of the defect's own W, or else of the one whose bonds it changes most, or if our count of bonds finds none, of the one within 5.5 Å that has the largest initial-state shift, against its own site in the perfect crystal (or, if it's on none, the mean of the sites), in eV", "methods_and_checks": ["Each is a ΔSCF shift in VASP, with a whole core hole, on r²SCAN's structure in a cell of 120 sites, and is positive for a higher binding energy. A small v is a vacancy. This method missed its lab check: r²SCAN's shifts of hosts' atoms were a mean 56% off those measured for the same bonds at surfaces, at interfaces and in films, mostly too large at charged defects and too small at neutral ones, and its shifts of guests were 89% off. That of Si–H in silicon had the wrong sign, and no metal's line was checked."], "members": [{"member": "Cl_Se–v_Se(+1)", "note": "The W is on or near a site of its own, 2.4 Å from the nearest part of the defect, and has 1 Cl at 2.43 Å and 4 Se at 2.52 to 2.53 Å.", "r²SCAN": 0.66, "HSE06": 0.7, "PBEsol": 0.62}, {"member": "Cl_Se–v_Se(-1)", "note": "The W is on or near a site of its own, 2.4 Å from the nearest part of the defect, and has 1 Cl at 2.45 Å, 4 Se at 2.49 to 2.60 Å and 1 W at 2.78 Å.", "r²SCAN": -0.58, "HSE06": -0.62, "PBEsol": -0.55}, {"member": "N_Se–v_Se(+1)", "note": "The W is on or near a site of its own, 1.9 Å from the nearest part of the defect, and has 1 N at 1.95 Å and 4 Se at 2.50 to 2.51 Å. With the hole the lowest empty level lies only 0.18 eV in r²SCAN and 0.15 eV in PBEsol above the highest filled one, at this k-point. So some charge may have fallen towards that hole, or another final state may lie close by, and this shift is less sure.", "r²SCAN": 0.67, "HSE06": 0.73, "PBEsol": 0.6}, {"member": "N_Se–v_Se(-1)", "note": "The W is on or near a site of its own, 2.0 Å from the nearest part of the defect, and has 1 N at 1.99 Å and 4 Se at 2.52 to 2.54 Å. In the search for starts, another spin was too close to this closed shell to tell which is lower.", "r²SCAN": -0.27, "HSE06": -0.22, "PBEsol": -0.29}, {"member": "O_Se–v_Se(0)", "note": "The W is on or near a site of its own, 2.1 Å from the nearest part of the defect, and has 1 O at 2.05 Å and 4 Se at 2.53 to 2.54 Å.", "r²SCAN": 0.23, "HSE06": 0.26, "PBEsol": 0.2}, {"member": "P_Se–v_Se(-1)", "note": "The W is on or near a site of its own, 2.4 Å from the nearest part of the defect, and has 1 P at 2.42 Å and 4 Se at 2.51 to 2.53 Å.", "r²SCAN": -0.57, "HSE06": -0.56, "PBEsol": -0.56}], "agreement": {"margin": 0.1, "all methods": {"on_each_member's_sign": {"agree": 6, "disagree": 0}, "on_each_pair's_order": {"agree": 13, "disagree": 0, "too_close_to_tell": 2}}, "HSE06 against r²SCAN": {"on_each_member's_sign": {"agree": 6, "disagree": 0}, "on_each_pair's_order": {"agree": 13, "disagree": 0, "too_close_to_tell": 2}, "mean_difference": 0.025, "mean_absolute_difference_as_percent_of_the_mean_size": 7.7, "mean_absolute_difference_in_changes_between_members_as_percent_of_their_mean_size": 6.0}, "PBEsol against r²SCAN": {"on_each_member's_sign": {"agree": 6, "disagree": 0}, "on_each_pair's_order": {"agree": 13, "disagree": 0, "too_close_to_tell": 2}, "mean_difference": -0.02, "mean_absolute_difference_as_percent_of_the_mean_size": 6.7, "mean_absolute_difference_in_changes_between_members_as_percent_of_their_mean_size": 6.3}}}, {"quantity": "the Se 3d shift of any Se that is bonded to H, or else of the defect's own Se, or else of the one whose bonds it changes most, or if our count of bonds finds none, of the one within 5.5 Å that has the largest initial-state shift, against its own site in the perfect crystal (or, if it's on none, the mean of the sites), in eV", "methods_and_checks": ["Each is a ΔSCF shift in VASP, with a whole core hole, on r²SCAN's structure in a cell of 120 sites, and is positive for a higher binding energy. A small v is a vacancy. This method missed its lab check: r²SCAN's shifts of hosts' atoms were a mean 56% off those measured for the same bonds at surfaces, at interfaces and in films, mostly too large at charged defects and too small at neutral ones, and its shifts of guests were 89% off. That of Si–H in silicon had the wrong sign, and no metal's line was checked."], "members": [{"member": "Cl_Se–v_Se(+1)", "note": "The Se is on or near a site of its own, 3.2 Å from the nearest part of the defect, and has 3 W at 2.52 to 2.53 Å and 1 Cl at 3.25 Å. It was chosen for its initial-state shift.", "r²SCAN": 0.48, "HSE06": 0.5, "PBEsol": 0.46}, {"member": "Cl_Se–v_Se(-1)", "note": "The Se is on or near a site of its own, 3.2 Å from the nearest part of the defect, and has 3 W at 2.53 to 2.60 Å and 1 Cl at 3.20 Å. It was chosen for its initial-state shift.", "r²SCAN": -0.55, "HSE06": -0.57, "PBEsol": -0.49}, {"member": "N_Se–v_Se(+1)", "note": "The Se is on or near a site of its own, 3.2 Å from the nearest part of the defect, and has 3 W at 2.50 to 2.55 Å. It was chosen for its initial-state shift.", "r²SCAN": 0.49, "HSE06": 0.51, "PBEsol": 0.46}, {"member": "N_Se–v_Se(-1)", "note": "The Se is on or near a site of its own, 3.5 Å from the nearest part of the defect, and has 3 W at 2.49 to 2.52 Å. It was chosen for its initial-state shift. In the search for starts, another spin was too close to this closed shell to tell which is lower.", "r²SCAN": -0.48, "HSE06": -0.48, "PBEsol": -0.46}, {"member": "O_Se–v_Se(0)", "note": "The Se is on or near a site of its own, 3.2 Å from the nearest part of the defect, and has 3 W at 2.52 to 2.56 Å and 1 O at 3.21 Å. It was chosen for its initial-state shift.", "r²SCAN": 0.05, "HSE06": 0.05, "PBEsol": 0.04}, {"member": "P_Se–v_Se(-1)", "note": "The Se is on or near a site of its own, 3.5 Å from the nearest part of the defect, and has 3 W at 2.49 to 2.51 Å. It was chosen for its initial-state shift.", "r²SCAN": -0.49, "HSE06": -0.5, "PBEsol": -0.47}], "agreement": {"margin": 0.1, "all methods": {"on_each_member's_sign": {"agree": 5, "disagree": 0, "too_close_to_tell": 1}, "on_each_pair's_order": {"agree": 11, "disagree": 0, "too_close_to_tell": 4}}, "HSE06 against r²SCAN": {"on_each_member's_sign": {"agree": 5, "disagree": 0, "too_close_to_tell": 1}, "on_each_pair's_order": {"agree": 11, "disagree": 0, "too_close_to_tell": 4}, "mean_difference": 0.00167, "mean_absolute_difference_as_percent_of_the_mean_size": 2.8, "mean_absolute_difference_in_changes_between_members_as_percent_of_their_mean_size": 3.4}, "PBEsol against r²SCAN": {"on_each_member's_sign": {"agree": 5, "disagree": 0, "too_close_to_tell": 1}, "on_each_pair's_order": {"agree": 11, "disagree": 0, "too_close_to_tell": 4}, "mean_difference": 0.00667, "mean_absolute_difference_as_percent_of_the_mean_size": 6.3, "mean_absolute_difference_in_changes_between_members_as_percent_of_their_mean_size": 6.9}}}]}